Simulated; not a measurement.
{"formula": "Ba3P2O", "space_group": "Pbam", "property": "Bader charges", "method": {"name": "r²SCAN+rVV10, with Bader's analysis of the density", "program": "our DFT code", "known_error": "In our tests on over 100 crystals, our DFT code's and VASP's mean charges of an element differed by 0.01 e in the median, and by about 0.3 e at most, in perchlorates, where our DFT code's match a calculation with all the electrons."}, "notes": ["A Bader charge is not an oxidation state: in a salt it's usually smaller, and in an alloy it also counts how the atoms share the space.", "Our own script averages the atoms' charges, and gives any maximum of the density on a bond between two like atoms of a non-metal or metalloid to those atoms."], "caution": "The crystal's structure or ground state is in some doubt; see the notes after the results.", "values": {"mean_charges_e": {"Ba": 1.34, "P": -1.28, "O": -1.45}, "mean_basin_volumes_Å3": {"Ba": 26.4, "P": 31.8, "O": 16.7}}, "structure": {"cell": {"a": 11.266, "b": 11.322, "c": 5}, "sites": [["Ba", "4g", 0.016, 0.1792, 0], ["Ba", "4g", 0.179, 0.505, 0], ["Ba", "4h", 0.2308, 0.756, 0.5], ["P", "4h", 0.0157, 0.4023, 0.5], ["P", "4h", 0.0985, 1.0133, 0.5], ["O", "4g", 0.2461, 0.2287, 0]], "relaxed_in": "r²SCAN+rVV10", "starting_structure": "a guess, made by putting other elements into another crystal's structure, and relaxing or resizing it with learned potentials"}, "ground_state": {"method": "r²SCAN+rVV10", "program": "our DFT code", "energy_above_hull_meV_per_atom": 0, "magnetic_order": "none"}, "notes_on_the_results": {"notes": ["The remaining notes are on the crystal's structure and ground state.", "At its size, the gap in r²SCAN+rVV10 is typically 20 to 40% too narrow, by our tests, and can be under half the real one."]}, "run_times": {"this_property": ["Our DFT code, r²SCAN+rVV10 single point with Bader charges (24 atoms, 72 k-points): 21 s on 16 vCPUs (AMD EPYC)."]}}